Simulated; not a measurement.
{"material": "amorphous Si₆₃Ta₃₀Y₇ oxide", "family": "silicate, aluminate and oxynitride glasses", "design": {"Al": 0, "Mg": 0, "Sr": 0, "La": 0, "Y": 7, "Sc": 0, "Ta": 30, "Ti": 0, "nitrogen": 0}, "nominal_atomic_percent": {"Si": 20.23, "Ta": 9.63, "Y": 2.25, "O": 67.9}, "method": "One small cell of this glass, which a learned potential quenched from the melt. r²SCAN in the DFT code relaxed the atoms without spin, in a cell whose volume the potential had set, and HSE06 was run on the result. A gap lies between a cell's highest filled and lowest empty levels at Γ, so tail and defect states count. The formation energy is from the elements' crystals and O₂ and N₂ molecules, with no correction. The quench is many orders of magnitude faster than any real melt's, and the glass has no hydrogen or pores, so a deposited film may be denser or lighter. This composition may crystallise or unmix when it is really melted.", "check_against_measurements": "None of these values has been checked against measurements.", "atoms_in_the_cell": {"O": 55, "Si": 16, "Ta": 8, "Y": 2}, "shows_crystalline_order": false, "formation_energy_ev_per_atom": -2.967, "r2scan_gap_ev": 3.266, "hse06_gap_ev": 4.35, "relaxation": {"converged": true, "steps": 9, "energy_change_ev": -0.201, "largest_force_left_ev_per_angstrom": 0.034}, "structure_from_the_learned_potential": {"cubic_cell_side_angstrom": 10.761, "positions_angstrom": {"O": [[0.813, 2.546, 5.454], [7.596, 4.947, 0.34], [7.895, 6.883, 6.545], [8.289, 5.791, 2.538], [0.035, 6.612, 7.194], [0.142, 7.017, 2.511], [4.658, 0.561, 10.718], [9.086, 0.9, 4.867], [4.511, 7.705, 9.376], [3.391, 2.479, 8.617], [2.118, 6.578, 9.939], [1.672, 7.2, 5.098], [4.55, 9.077, 1.717], [7.121, 7.044, 9.529], [6.604, 9.097, 5.541], [8.624, 9.961, 6.864], [10.057, 4.716, 5.532], [4.074, 5.084, 8.896], [6.281, 9.261, 10.588], [1.377, 2.647, 1.873], [9.506, 1.45, 7.6], [0.393, 0.011, 6.043], [6.527, 0.863, 6.752], [8.614, 7.867, 4.303], [3.811, 1.838, 2.326], [10.166, 0.042, 9.847], [6.874, 2.791, 1.588], [6.163, 6.689, 4.612], [1.773, 4.869, 6.316], [9.007, 3.516, 2.218], [5.751, 3.226, 8.02], [6.347, 9.205, 8.061], [2.719, 1.051, 6.504], [1.102, 1.632, 8.568], [8.0, 3.972, 6.756], [2.764, 6.984, 7.501], [10.031, 1.167, 1.629], [5.437, 4.269, 5.435], [3.852, 5.706, 3.863], [9.997, 2.619, 10.061], [2.42, 6.633, 1.703], [1.852, 0.159, 1.362], [6.114, 4.726, 2.829], [1.014, 8.718, 0.254], [2.898, 10.515, 8.848], [1.929, 0.83, 3.907], [7.199, 8.368, 2.055], [4.888, 3.272, 10.594], [0.326, 4.864, 0.619], [6.475, 0.22, 1.887], [1.224, 4.581, 3.774], [9.664, 9.32, 1.887], [9.027, 5.43, 8.904], [6.888, 2.349, 4.502], [9.418, 6.976, 0.286]], "Si": [[10.34, 1.437, 8.973], [2.248, 1.383, 2.416], [8.279, 6.103, 10.192], [4.537, 3.519, 9.016], [6.104, 8.279, 9.342], [1.53, 6.482, 6.584], [3.392, 6.529, 8.931], [7.492, 4.411, 1.919], [0.755, 4.118, 5.283], [5.429, 5.304, 4.178], [2.598, 1.149, 8.15], [6.983, 10.065, 6.818], [7.28, 7.657, 5.226], [6.092, 9.41, 1.461], [9.575, 0.407, 6.297], [1.485, 1.072, 5.46]], "Ta": [[10.467, 3.121, 1.083], [9.116, 5.559, 7.011], [0.011, 10.32, 0.818], [5.246, 1.848, 1.07], [2.083, 6.227, 3.499], [6.557, 2.872, 6.259], [8.897, 7.536, 2.47], [0.818, 6.745, 0.6]], "Y": [[8.1, 1.375, 3.06], [3.345, 9.56, 10.707]]}}, "structure_relaxed_by_dft": {"cubic_cell_side_angstrom": 10.761, "positions_angstrom": {"O": [[0.828, 2.545, 5.427], [7.593, 4.939, 0.305], [7.932, 6.868, 6.513], [8.238, 5.801, 2.518], [0.061, 6.595, 7.167], [0.106, 7.025, 2.493], [4.621, 0.585, 10.752], [9.092, 0.824, 4.851], [4.525, 7.698, 9.374], [3.358, 2.459, 8.714], [2.138, 6.64, 9.969], [1.705, 7.22, 5.092], [4.529, 9.091, 1.735], [7.138, 7.061, 9.537], [6.623, 9.088, 5.532], [8.644, 9.93, 6.883], [10.066, 4.702, 5.541], [4.051, 5.06, 8.948], [6.233, 9.285, 10.584], [1.351, 2.647, 1.931], [9.457, 1.458, 7.58], [0.408, 0.028, 6.097], [6.571, 0.855, 6.697], [8.625, 7.883, 4.277], [3.775, 1.832, 2.331], [10.12, 0.053, 9.84], [6.944, 2.754, 1.563], [6.208, 6.669, 4.567], [1.813, 4.879, 6.259], [9.059, 3.567, 2.213], [5.691, 3.21, 7.972], [6.356, 9.196, 8.043], [2.732, 1.08, 6.547], [1.057, 1.632, 8.539], [8.0, 3.983, 6.77], [2.784, 6.952, 7.513], [10.037, 1.202, 1.594], [5.454, 4.268, 5.431], [3.878, 5.699, 3.874], [9.986, 2.63, 10.063], [2.404, 6.692, 1.741], [1.809, 0.154, 1.384], [6.092, 4.69, 2.791], [0.996, 8.724, 0.294], [2.838, 10.516, 8.907], [1.945, 0.809, 3.944], [7.171, 8.352, 2.021], [4.944, 3.251, 10.614], [0.369, 4.877, 0.579], [6.46, 0.22, 1.895], [1.207, 4.618, 3.751], [9.578, 9.363, 1.837], [9.061, 5.448, 8.905], [6.999, 2.431, 4.495], [9.406, 6.974, 0.299]], "Si": [[10.302, 1.444, 8.956], [2.221, 1.361, 2.444], [8.286, 6.105, 10.182], [4.537, 3.491, 9.042], [6.108, 8.289, 9.343], [1.563, 6.476, 6.576], [3.405, 6.522, 8.956], [7.477, 4.377, 1.873], [0.77, 4.115, 5.27], [5.466, 5.278, 4.164], [2.574, 1.147, 8.198], [7.006, 10.061, 6.813], [7.299, 7.66, 5.203], [6.062, 9.418, 1.458], [9.573, 0.381, 6.293], [1.505, 1.068, 5.498]], "Ta": [[10.483, 3.145, 1.07], [9.132, 5.547, 7.013], [10.72, 10.328, 0.805], [5.227, 1.835, 1.103], [2.129, 6.222, 3.533], [6.584, 2.871, 6.236], [8.86, 7.522, 2.443], [0.801, 6.77, 0.633]], "Y": [[8.134, 1.348, 3.032], [3.299, 9.534, 10.745]]}}, "run_times": ["a learned potential's quench at 7 K/ps in LAMMPS, 4 melts to a run, 4 runs (402 atoms): 3,258 to 3,623 s each on 4 vCPUs (AMD EPYC).", "a learned potential's quench of 6 small cells in LAMMPS (81 atoms): 297 s on 4 vCPUs (AMD EPYC).", "r²SCAN relaxation, 6 runs (78 to 81 atoms): 41 to 71 s each on 16 vCPUs (AMD EPYC, Intel Xeon).", "r²SCAN single point, 6 runs (78 to 81 atoms): 7 to 16 s each on 16 vCPUs (AMD EPYC, Intel Xeon).", "HSE06 single point, 6 runs (78 to 81 atoms): 13 to 28 s each on 16 vCPUs (AMD EPYC, Intel Xeon)."]}